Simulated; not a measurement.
{"series": "Guests on sites of Sb at the intrinsic stacking fault on (1 1 1) in zinc-blende AlSb", "what_changes": "the guest", "about": "These values are gathered from the members' own records, and the series may have further members that aren't given here. A pair of members is compared in the methods that have both. The methods disagree on it if two put it in opposite orders, each by more than any stated margin, and it's otherwise too close to tell if one is within that margin. Signs are counted likewise. A percentage is null where the mean size is within the margin. Agreement between methods doesn't show that they're right.", "quantities": [{"quantity": "the segregation energy on the site nearest the fault's middle, in eV", "methods_and_checks": [{"for": ["a vacancy of Sb, at a charge of +1", "O on a site of Sb, at a charge of +1", "S on a site of Sb, at a charge of +1", "Se on a site of Sb, at a charge of +1", "Te on a site of Sb, at a charge of +1"], "about": "Each energy is against a site far from the fault, and is negative where the fault binds the guest. The fault is polar: in r²SCAN an electron's potential energy steps by +0.005 eV across it, as the height rises towards the cation face. So a positive guest lies 0.005 eV higher anywhere below the fault, until free carriers screen the step. Its energies are shifted to count from the crystal on the other side, with the repeated cell's own field taken out. Every method takes r²SCAN's step, so they agree more than they otherwise would. r²SCAN relaxed a member in VASP 6.6.1, with plane waves and PAW, and any other functional is a single point on that structure, scaled to its own volume but for HSE06, which had one k-point and adds r²SCAN's change from that to its mesh. No segregation energy has been checked against a measurement. Any checks and tests that are quoted were made in another program, our DFT code, on like cells. On 33 cases in semiconductors, the two programs' segregation energies differed on average by 0.005 eV (2%) in r²SCAN and 0.004 (2%) in HSE06, and at most by 0.04 of 1.5 eV."}, {"for": ["C on a site of Sb, at a charge of −1", "Si on a site of Sb, at a charge of −1", "Ge on a site of Sb, at a charge of −1", "Sn on a site of Sb, at a charge of −1"], "about": "Each energy is against a site far from the fault, and is negative where the fault binds the guest. The fault is polar: in r²SCAN an electron's potential energy steps by +0.005 eV across it, as the height rises towards the cation face. So a negative guest lies 0.005 eV higher anywhere above the fault, until free carriers screen the step. Its energies are shifted to count from the crystal on the other side, with the repeated cell's own field taken out. Every method takes r²SCAN's step, so they agree more than they otherwise would. r²SCAN relaxed a member in VASP 6.6.1, with plane waves and PAW, and any other functional is a single point on that structure, scaled to its own volume but for HSE06, which had one k-point and adds r²SCAN's change from that to its mesh. No segregation energy has been checked against a measurement. Any checks and tests that are quoted were made in another program, our DFT code, on like cells. On 33 cases in semiconductors, the two programs' segregation energies differed on average by 0.005 eV (2%) in r²SCAN and 0.004 (2%) in HSE06, and at most by 0.04 of 1.5 eV."}, {"for": ["N on a site of Sb, neutral", "P on a site of Sb, neutral", "As on a site of Sb, neutral"], "about": "Each energy is against a site far from the fault, and is negative where the fault binds the guest. r²SCAN relaxed a member in VASP 6.6.1, with plane waves and PAW, and any other functional is a single point on that structure, scaled to its own volume but for HSE06, which had one k-point and adds r²SCAN's change from that to its mesh. No segregation energy has been checked against a measurement. Any checks and tests that are quoted were made in another program, our DFT code, on like cells. On 33 cases in semiconductors, the two programs' segregation energies differed on average by 0.005 eV (2%) in r²SCAN and 0.004 (2%) in HSE06, and at most by 0.04 of 1.5 eV."}], "members": [{"member": "a vacancy of Sb, at a charge of +1", "note": "The two farthest sites differ by 0.071 eV, or 77% of the largest energy near the fault, so the reference is that uncertain. The lowest form found isn't the same at every site, so a lower one may have been missed at some.", "r2SCAN": -0.068, "HSE06": -0.086, "PBEsol": -0.074}, {"member": "C on a site of Sb, at a charge of −1", "r2SCAN": 0.057, "HSE06": 0.032, "PBEsol": 0.034}, {"member": "N on a site of Sb, neutral", "r2SCAN": 0.022, "HSE06": -0.007, "PBEsol": -0.005}, {"member": "O on a site of Sb, at a charge of +1", "r2SCAN": -0.029, "HSE06": -0.044, "PBEsol": -0.039}, {"member": "Si on a site of Sb, at a charge of −1", "r2SCAN": 0.04, "HSE06": 0.03, "PBEsol": 0.032}, {"member": "P on a site of Sb, neutral", "r2SCAN": 0.026, "HSE06": 0.017, "PBEsol": 0.017}, {"member": "S on a site of Sb, at a charge of +1", "r2SCAN": 0.008, "HSE06": 0.004, "PBEsol": 0.002}, {"member": "Ge on a site of Sb, at a charge of −1", "r2SCAN": 0.037, "HSE06": 0.027, "PBEsol": 0.031}, {"member": "As on a site of Sb, neutral", "r2SCAN": 0.021, "HSE06": 0.015, "PBEsol": 0.015}, {"member": "Se on a site of Sb, at a charge of +1", "r2SCAN": 0.005, "HSE06": 0.003, "PBEsol": 0.003}, {"member": "Sn on a site of Sb, at a charge of −1", "r2SCAN": 0.009, "HSE06": 0.005, "PBEsol": 0.008}, {"member": "Te on a site of Sb, at a charge of +1", "r2SCAN": -0.011, "HSE06": -0.006, "PBEsol": -0.007}], "agreement": {"margin": 0.01, "all methods": {"on_each_member's_sign": {"agree": 7, "disagree": 0, "too_close_to_tell": 5}, "on_each_pair's_order": {"agree": 48, "disagree": 2, "too_close_to_tell": 16}}, "HSE06 against r2SCAN": {"on_each_member's_sign": {"agree": 7, "disagree": 0, "too_close_to_tell": 5}, "on_each_pair's_order": {"agree": 49, "disagree": 2, "too_close_to_tell": 15}, "mean_difference": -0.0106, "mean_absolute_difference_as_percent_of_the_mean_size": 41.1, "mean_absolute_difference_in_changes_between_members_as_percent_of_their_mean_size": 30.0}, "PBEsol against r2SCAN": {"on_each_member's_sign": {"agree": 7, "disagree": 0, "too_close_to_tell": 5}, "on_each_pair's_order": {"agree": 49, "disagree": 1, "too_close_to_tell": 16}, "mean_difference": -0.00833, "mean_absolute_difference_as_percent_of_the_mean_size": 32.4, "mean_absolute_difference_in_changes_between_members_as_percent_of_their_mean_size": 24.7}}}, {"quantity": "the segregation energy on the next site, 3.1 Å from the fault's middle, in eV", "methods_and_checks": [{"for": ["a vacancy of Sb, at a charge of +1", "O on a site of Sb, at a charge of +1", "S on a site of Sb, at a charge of +1", "Se on a site of Sb, at a charge of +1", "Te on a site of Sb, at a charge of +1"], "about": "Each energy is against a site far from the fault, and is negative where the fault binds the guest. The fault is polar: in r²SCAN an electron's potential energy steps by +0.005 eV across it, as the height rises towards the cation face. So a positive guest lies 0.005 eV higher anywhere below the fault, until free carriers screen the step. Its energies are shifted to count from the crystal on the other side, with the repeated cell's own field taken out. Every method takes r²SCAN's step, so they agree more than they otherwise would. r²SCAN relaxed a member in VASP 6.6.1, with plane waves and PAW, and any other functional is a single point on that structure, scaled to its own volume but for HSE06, which had one k-point and adds r²SCAN's change from that to its mesh. No segregation energy has been checked against a measurement. Any checks and tests that are quoted were made in another program, our DFT code, on like cells. On 33 cases in semiconductors, the two programs' segregation energies differed on average by 0.005 eV (2%) in r²SCAN and 0.004 (2%) in HSE06, and at most by 0.04 of 1.5 eV."}, {"for": ["C on a site of Sb, at a charge of −1", "Si on a site of Sb, at a charge of −1", "Ge on a site of Sb, at a charge of −1", "Sn on a site of Sb, at a charge of −1"], "about": "Each energy is against a site far from the fault, and is negative where the fault binds the guest. The fault is polar: in r²SCAN an electron's potential energy steps by +0.005 eV across it, as the height rises towards the cation face. So a negative guest lies 0.005 eV higher anywhere above the fault, until free carriers screen the step. Its energies are shifted to count from the crystal on the other side, with the repeated cell's own field taken out. Every method takes r²SCAN's step, so they agree more than they otherwise would. r²SCAN relaxed a member in VASP 6.6.1, with plane waves and PAW, and any other functional is a single point on that structure, scaled to its own volume but for HSE06, which had one k-point and adds r²SCAN's change from that to its mesh. No segregation energy has been checked against a measurement. Any checks and tests that are quoted were made in another program, our DFT code, on like cells. On 33 cases in semiconductors, the two programs' segregation energies differed on average by 0.005 eV (2%) in r²SCAN and 0.004 (2%) in HSE06, and at most by 0.04 of 1.5 eV."}, {"for": ["N on a site of Sb, neutral", "P on a site of Sb, neutral", "As on a site of Sb, neutral"], "about": "Each energy is against a site far from the fault, and is negative where the fault binds the guest. r²SCAN relaxed a member in VASP 6.6.1, with plane waves and PAW, and any other functional is a single point on that structure, scaled to its own volume but for HSE06, which had one k-point and adds r²SCAN's change from that to its mesh. No segregation energy has been checked against a measurement. Any checks and tests that are quoted were made in another program, our DFT code, on like cells. On 33 cases in semiconductors, the two programs' segregation energies differed on average by 0.005 eV (2%) in r²SCAN and 0.004 (2%) in HSE06, and at most by 0.04 of 1.5 eV."}], "members": [{"member": "a vacancy of Sb, at a charge of +1", "note": "The two farthest sites differ by 0.071 eV, or 77% of the largest energy near the fault, so the reference is that uncertain. The lowest form found isn't the same at every site, so a lower one may have been missed at some.", "r2SCAN": -0.092, "HSE06": -0.163, "PBEsol": -0.119}, {"member": "C on a site of Sb, at a charge of −1", "r2SCAN": 0.048, "HSE06": 0.03, "PBEsol": 0.027}, {"member": "N on a site of Sb, neutral", "r2SCAN": 0.022, "HSE06": -0.002, "PBEsol": -0.001}, {"member": "O on a site of Sb, at a charge of +1", "r2SCAN": -0.038, "HSE06": -0.054, "PBEsol": -0.049}, {"member": "Si on a site of Sb, at a charge of −1", "r2SCAN": 0.03, "HSE06": 0.024, "PBEsol": 0.024}, {"member": "P on a site of Sb, neutral", "r2SCAN": 0.022, "HSE06": 0.014, "PBEsol": 0.014}, {"member": "S on a site of Sb, at a charge of +1", "r2SCAN": 0.008, "HSE06": 0.003, "PBEsol": 0.002}, {"member": "Ge on a site of Sb, at a charge of −1", "r2SCAN": 0.027, "HSE06": 0.02, "PBEsol": 0.021}, {"member": "As on a site of Sb, neutral", "r2SCAN": 0.016, "HSE06": 0.011, "PBEsol": 0.01}, {"member": "Se on a site of Sb, at a charge of +1", "r2SCAN": 0.004, "HSE06": 0.001, "PBEsol": 0.0}, {"member": "Sn on a site of Sb, at a charge of −1", "r2SCAN": 0.006, "HSE06": 0.004, "PBEsol": 0.005}, {"member": "Te on a site of Sb, at a charge of +1", "r2SCAN": -0.008, "HSE06": -0.006, "PBEsol": -0.006}], "agreement": {"margin": 0.01, "all methods": {"on_each_member's_sign": {"agree": 6, "disagree": 0, "too_close_to_tell": 6}, "on_each_pair's_order": {"agree": 41, "disagree": 0, "too_close_to_tell": 25}}, "HSE06 against r2SCAN": {"on_each_member's_sign": {"agree": 7, "disagree": 0, "too_close_to_tell": 5}, "on_each_pair's_order": {"agree": 41, "disagree": 0, "too_close_to_tell": 25}, "mean_difference": -0.0136, "mean_absolute_difference_as_percent_of_the_mean_size": 52.0, "mean_absolute_difference_in_changes_between_members_as_percent_of_their_mean_size": 46.0}, "PBEsol against r2SCAN": {"on_each_member's_sign": {"agree": 6, "disagree": 0, "too_close_to_tell": 6}, "on_each_pair's_order": {"agree": 43, "disagree": 0, "too_close_to_tell": 23}, "mean_difference": -0.00975, "mean_absolute_difference_as_percent_of_the_mean_size": 37.7, "mean_absolute_difference_in_changes_between_members_as_percent_of_their_mean_size": 26.2}}}]}